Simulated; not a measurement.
{"material": "P2/c MgWO₄(010) on Aea2 Si₂CN₄(100)", "family": "junctions of semiconductors and insulators", "design": {"substrate": "Si2CN4", "film": "MgWO4", "fit": 1}, "method": "One abrupt interface between two stoichiometric slabs in vacuum, at 0 K, with the film strained to the substrate. Indices are on the axes of each space group's standard setting. Each crystal was relaxed beforehand in r²SCAN+rVV10 in VASP. The learned potential PET-MAD ranked its faces and endings, and with D3 chose the arrangement, and but for magnetic metals and some other magnets set the film's thinning and inner displacements and each slab's far face, which DFT holds as they are. r²SCAN+rVV10 in our DFT code (PAW, 480 eV, dipole correction) relaxed up to 6 Å on each side of the interface, and the same atoms of each slab alone, for up to three pairs of endings. The values are those of the pair with the highest work of separation less the cost of its two cuts, which is the potential's less what the bare slabs gain in DFT. Band edges are those of the unstrained bulk crystals in HSE06, plus any spin–orbit shift from r²SCAN in VASP, lined up by the atoms' potentials in each slab's middle, and followed to the interface along any field there.", "check_against_measurements": {"summary": "The valence offsets were compared with published measurements on 103 pairs, whatever face was measured, and the conduction offsets on 40, many of them derived from measured gaps. They were 0.91 and 0.93 eV off (root mean square). Half of the valence offsets were within 0.38 eV, but 19 missed by over 1 eV, and the worst by 3.9 eV. Sorted afterwards, those with a face that is said to be made neutral by a partly filled plane, or with a warning of a field, did no better than predicting no change, and those with a gap of over 6 eV were about 1.2 eV off. The work and the dipole are unchecked. About a fifth of the library was added after this comparison: most of its magnets, ordered alloys and semimetals, every crystal of over 24 atoms, and those with Pr, Nd or a noble gas.", "properties": {"valence offset": {"bar": "missed, with a mean error in a change of 0.92 eV, against a bar of 0.35 and 1.76 for predicting no change", "least_change_taken_as_resolved": "0.95 eV"}, "conduction offset": {"bar": "missed, with a mean error in a change of 0.70 eV, against a bar of 0.35 and 1.42 for predicting no change", "least_change_taken_as_resolved": "0.95 eV"}}}, "known_limit": "Our DFT code often warns that a k-mesh, which is shifted off Γ, lacks the crystal's symmetry. For 107 bulk crystals with that warning, the HSE06 gaps were within 0.1 eV of VASP's. Its effect on the slabs is untested.", "warnings": ["Nothing tests how far the two crystals would react in time, or whether this interface could be grown. Other faces, endings or oxygen contents can give very different values."], "substrate": {"formula": "Si2CN4", "space_group": "Aea2", "lattice_lengths_A": [5.447, 13.937, 4.835], "face": "(100)", "cells_in_the_ending": 1, "outer_planes_before_relaxing": "SiN, CN₂ at 0.7 Å, SiN at 1.3 Å, SiN at 2.8 Å", "on_the_relaxed_bare_face": "each element's outermost atom lies at a depth of 0.0 Å for N, 0.4 Å for C and 0.5 Å for Si", "hse06_gap_eV": 5.77, "r2scan_rvv10_gap_without_spin_orbit_coupling_eV": 4.9, "spin_orbit_coupling_included": false, "bare_ionisation_energy_eV": 7.69, "bare_electron_affinity_eV": 1.92}, "film": {"formula": "MgWO4", "space_group": "P2/c", "lattice_lengths_A": [4.658, 5.651, 4.908], "face": "(010)", "cells_in_the_ending": 1, "outer_planes_before_relaxing": "MgO₂, W at 1.1 Å, O₂ at 1.5 Å, O₂ at 2.7 Å", "on_the_relaxed_bare_face": "each element's outermost atom lies at a depth of 0.0 Å for O, 0.5 Å for Mg and 1.1 Å for W", "note": "The lattice lengths are the unstrained crystal's, and the bare levels the strained film's.", "hse06_gap_eV": 4.81, "r2scan_rvv10_gap_without_spin_orbit_coupling_eV": 3.78, "spin_orbit_coupling_included": true, "bare_ionisation_energy_eV": 7.93, "bare_electron_affinity_eV": 3.12}, "fit": "3 cells of MgWO₄(010) on 2 of Si₂CN₄(100), with [001] along [001], in 67.4 Å² and 242 atoms; the film is strained by −0.2% and −1.6% in the plane and +1.1% along its normal", "values": {"valence_offset_eV": -1.95, "conduction_offset_eV": -2.9, "work_of_separation_J_per_m2": 1.28, "shortest_distance_across_A": 1.72, "interface_dipole_eV": -1.71, "alignment": "staggered (type II), with the lower conduction edge in MgWO₄ and the higher valence edge in Si₂CN₄"}, "standard_errors": {}, "definitions": {"valence_offset_eV": "The film's valence edge less the substrate's.", "conduction_offset_eV": "The film's conduction edge less the substrate's.", "work_of_separation_J_per_m2": "The energy to part the interface into two relaxed slabs, with the film still strained.", "shortest_distance_across_A": "The shortest distance between an atom of the substrate and one of the film.", "interface_dipole_eV": "How far joining raises the film's levels against the substrate's, from where a common vacuum level puts them."}, "search": ["the learned potential PET-MAD, with D3's dispersion, relaxed 32 placings, and has a work of separation of 1.35 J/m² for this one", "Si₂CN₄ ends, before relaxing and in one cell of its face, in SiN, CN₂ at 0.7 Å, SiN at 1.3 Å, SiN at 2.8 Å", "MgWO₄ ends, before relaxing and in one cell of its face, in MgO₂, W at 1.1 Å, O₂ at 1.5 Å, O₂ at 2.7 Å"], "other_endings": [], "bonding": "shortest distance across 1.72 Å (O–Si, the film's atom first); contacts within 1.17 times their covalent radii and 0.7 Å of both atoms' shortest: O–Si 3.0 per nm² at 1.72 Å, Mg–N 4.5 per nm² at 2.10–2.46 Å", "structure": {"cell_A": [[4.835, 0.0, 0.0], [0.0, 13.937, 0.0], [0.0, 0.0, 53.76]], "symbols": "N Si N C N Si N N Si N C N Si N N Si N C N Si N N Si N C N Si N N Si N C N Si N N Si N C N Si N N Si N C N Si N N Si N C N Si N N Si N C N Si N N Si N C N Si N N Si N C N Si N N Si N C N Si N N Si N C N Si N N Si N C N Si N O O Mg W O O O O W Mg O O O O Mg W O O O O W Mg O O O O Mg W O O O O W Mg O O O O Mg W O O O O W Mg O O O O Mg W O O O O W Mg O O O O Mg W O O O O W Mg O O O O Mg W O O O O W Mg O O O O Mg W O O O O W Mg O O O O Mg W O O O O W Mg O O O O Mg W O O O O W Mg O O O O Mg W O O O O W Mg O O O O Mg W O O O O W Mg O O", "substrate_atoms": 98, "positions_from_the_learned_potential_A": [[4.1, 2.68, 6.59], [2.61, 2.33, 7.09], [1.89, 0.84, 7.02], [2.13, 13.57, 7.05], [4.68, 5.42, 7.08], [4.81, 3.79, 7.61], [1.66, 3.5, 7.88], [4.1, 3.74, 9.22], [2.42, 4.1, 9.34], [2.15, 5.76, 9.53], [4.62, 13.9, 9.82], [4.61, 1.13, 10.11], [0.0, 2.79, 10.45], [1.67, 3.19, 10.61], [4.1, 3.17, 11.96], [2.42, 2.82, 12.12], [2.14, 1.2, 12.5], [2.18, 0.0, 12.64], [4.56, 5.77, 12.78], [0.01, 4.15, 13.17], [1.68, 3.8, 13.32], [4.1, 3.8, 14.68], [2.42, 4.15, 14.84], [2.14, 5.77, 15.22], [4.59, 0.0, 15.36], [4.56, 1.2, 15.51], [0.01, 2.82, 15.89], [1.68, 3.17, 16.04], [4.1, 3.17, 17.41], [2.42, 2.82, 17.56], [2.14, 1.2, 17.95], [2.18, 0.0, 18.09], [4.56, 5.77, 18.23], [0.01, 4.15, 18.61], [1.68, 3.8, 18.77], [4.05, 3.77, 20.12], [2.36, 4.07, 20.33], [2.07, 5.67, 20.83], [4.56, 13.86, 20.79], [4.43, 1.12, 20.83], [4.72, 2.72, 21.3], [1.57, 3.01, 21.45], [3.88, 3.06, 22.8], [2.25, 2.51, 22.98], [2.19, 0.76, 23.0], [2.15, 13.58, 23.43], [4.74, 5.63, 23.95], [4.76, 3.9, 24.02], [1.39, 3.18, 24.25], [1.68, 9.65, 6.59], [0.19, 9.3, 7.09], [4.3, 7.8, 7.02], [4.55, 6.6, 7.05], [2.27, 12.39, 7.08], [2.4, 10.76, 7.61], [4.08, 10.46, 7.88], [1.68, 10.71, 9.22], [0.0, 11.07, 9.34], [4.56, 12.73, 9.53], [2.2, 6.93, 9.82], [2.19, 8.1, 10.11], [2.42, 9.76, 10.45], [4.09, 10.16, 10.61], [1.68, 10.14, 11.96], [0.01, 9.78, 12.12], [4.56, 8.16, 12.5], [4.59, 6.97, 12.64], [2.14, 12.74, 12.78], [2.42, 11.12, 13.17], [4.1, 10.77, 13.32], [1.68, 10.77, 14.68], [0.01, 11.12, 14.84], [4.56, 12.74, 15.22], [2.18, 6.97, 15.36], [2.14, 8.16, 15.51], [2.42, 9.78, 15.89], [4.1, 10.14, 16.04], [1.68, 10.14, 17.41], [0.01, 9.78, 17.56], [4.56, 8.16, 17.95], [4.59, 6.97, 18.09], [2.14, 12.74, 18.23], [2.42, 11.12, 18.61], [4.1, 10.77, 18.77], [1.74, 10.73, 20.13], [0.06, 11.06, 20.28], [4.61, 12.66, 20.76], [2.2, 6.86, 20.75], [2.27, 8.06, 20.69], [2.55, 9.64, 21.24], [4.23, 9.97, 21.4], [1.88, 9.88, 22.8], [0.18, 9.61, 22.91], [4.82, 7.87, 23.04], [4.76, 6.73, 23.41], [2.03, 12.43, 23.86], [2.73, 10.85, 23.97], [4.36, 10.56, 24.11], [1.55, 3.56, 47.17], [4.62, 5.8, 47.17], [3.08, 2.36, 46.63], [0.66, 4.68, 46.1], [4.01, 3.65, 45.56], [2.15, 5.71, 45.56], [4.58, 5.71, 44.39], [1.58, 3.66, 44.39], [3.08, 4.68, 43.9], [0.66, 7.0, 43.11], [2.35, 5.88, 42.8], [3.82, 3.49, 42.8], [1.38, 3.5, 41.44], [4.79, 5.87, 41.44], [3.08, 2.36, 41.15], [0.66, 4.68, 40.31], [3.96, 3.66, 39.87], [2.2, 5.7, 39.87], [4.62, 5.7, 38.67], [1.55, 3.66, 38.66], [3.08, 4.68, 38.22], [0.67, 7.0, 37.38], [2.37, 5.87, 37.09], [3.8, 3.5, 37.09], [1.38, 3.5, 35.73], [4.79, 5.87, 35.73], [3.08, 2.36, 35.44], [0.66, 4.68, 34.6], [3.96, 3.66, 34.16], [2.2, 5.7, 34.16], [4.62, 5.7, 32.95], [1.55, 3.66, 32.95], [3.08, 4.68, 32.51], [0.67, 7.0, 31.67], [2.37, 5.87, 31.38], [3.8, 3.5, 31.38], [1.42, 3.49, 30.02], [4.77, 5.87, 30.01], [3.11, 2.32, 29.75], [0.67, 4.67, 28.92], [4.0, 3.65, 28.43], [2.2, 5.7, 28.43], [4.59, 5.69, 27.28], [1.61, 3.64, 27.29], [3.07, 4.69, 26.8], [0.63, 6.91, 26.04], [2.29, 5.85, 25.74], [4.02, 3.65, 25.54], [1.55, 8.21, 47.17], [4.62, 10.44, 47.17], [3.08, 7.0, 46.63], [0.66, 9.33, 46.1], [4.01, 8.3, 45.56], [2.15, 10.36, 45.56], [4.58, 10.36, 44.39], [1.58, 8.3, 44.39], [3.08, 9.33, 43.9], [0.66, 11.65, 43.11], [2.35, 10.52, 42.8], [3.82, 8.14, 42.8], [1.38, 8.14, 41.44], [4.79, 10.52, 41.44], [3.08, 7.0, 41.15], [0.66, 9.33, 40.31], [3.96, 8.31, 39.87], [2.2, 10.35, 39.87], [4.62, 10.35, 38.67], [1.55, 8.31, 38.66], [3.08, 9.33, 38.22], [0.67, 11.65, 37.38], [2.37, 10.52, 37.09], [3.8, 8.14, 37.09], [1.38, 8.14, 35.73], [4.79, 10.52, 35.73], [3.08, 7.0, 35.44], [0.66, 9.33, 34.6], [3.96, 8.31, 34.16], [2.2, 10.35, 34.16], [4.62, 10.35, 32.95], [1.55, 8.31, 32.95], [3.08, 9.33, 32.51], [0.67, 11.65, 31.67], [2.37, 10.52, 31.38], [3.8, 8.14, 31.38], [1.37, 8.14, 29.95], [4.74, 10.51, 29.99], [3.08, 7.01, 29.74], [0.65, 9.36, 28.86], [3.93, 8.31, 28.41], [2.17, 10.33, 28.4], [4.55, 10.34, 27.21], [1.54, 8.29, 27.18], [3.1, 9.25, 26.76], [0.56, 11.59, 25.76], [2.17, 10.39, 25.52], [3.88, 8.08, 25.73], [1.55, 12.86, 47.17], [4.62, 1.15, 47.17], [3.08, 11.65, 46.63], [0.66, 0.04, 46.1], [4.01, 12.94, 45.56], [2.15, 1.07, 45.56], [4.58, 1.07, 44.39], [1.58, 12.95, 44.39], [3.08, 0.04, 43.9], [0.66, 2.36, 43.11], [2.35, 1.23, 42.8], [3.82, 12.78, 42.8], [1.38, 12.79, 41.44], [4.79, 1.22, 41.44], [3.08, 11.65, 41.15], [0.66, 0.04, 40.31], [3.96, 12.95, 39.87], [2.2, 1.06, 39.87], [4.62, 1.06, 38.67], [1.55, 12.95, 38.66], [3.08, 0.04, 38.22], [0.67, 2.36, 37.38], [2.37, 1.23, 37.09], [3.8, 12.79, 37.09], [1.38, 12.79, 35.73], [4.79, 1.22, 35.73], [3.08, 11.65, 35.44], [0.66, 0.04, 34.6], [3.96, 12.95, 34.16], [2.2, 1.06, 34.16], [4.62, 1.06, 32.95], [1.55, 12.95, 32.95], [3.08, 0.04, 32.51], [0.67, 2.36, 31.67], [2.37, 1.23, 31.38], [3.8, 12.79, 31.38], [1.39, 12.75, 29.99], [4.79, 1.23, 30.05], [3.06, 11.68, 29.73], [0.69, 0.07, 28.9], [4.0, 12.93, 28.48], [2.23, 1.03, 28.5], [4.7, 1.04, 27.3], [1.61, 12.87, 27.19], [3.15, 13.86, 26.82], [0.87, 2.26, 26.07], [2.46, 1.18, 25.8], [4.02, 12.91, 25.64]], "relaxed_positions_A": [[4.1, 2.68, 6.59], [2.61, 2.33, 7.09], [1.89, 0.84, 7.02], [2.13, 13.57, 7.05], [4.68, 5.42, 7.08], [4.81, 3.79, 7.61], [1.66, 3.5, 7.88], [4.1, 3.74, 9.22], [2.42, 4.1, 9.34], [2.15, 5.76, 9.53], [4.62, 13.9, 9.82], [4.61, 1.13, 10.11], [0.0, 2.79, 10.45], [1.67, 3.19, 10.61], [4.1, 3.17, 11.96], [2.42, 2.82, 12.12], [2.14, 1.2, 12.5], [2.18, 0.0, 12.64], [4.56, 5.77, 12.78], [0.01, 4.15, 13.17], [1.68, 3.8, 13.32], [4.1, 3.8, 14.68], [2.42, 4.15, 14.84], [2.14, 5.77, 15.22], [4.59, 0.0, 15.36], [4.56, 1.2, 15.51], [0.01, 2.82, 15.89], [1.68, 3.17, 16.04], [4.1, 3.17, 17.41], [2.42, 2.82, 17.56], [2.14, 1.2, 17.95], [2.18, 0.0, 18.09], [4.56, 5.77, 18.23], [0.01, 4.15, 18.61], [1.68, 3.8, 18.77], [4.05, 3.77, 20.12], [2.36, 4.07, 20.33], [2.05, 5.66, 20.83], [4.53, 13.86, 20.82], [4.41, 1.12, 20.87], [4.72, 2.73, 21.31], [1.57, 3.02, 21.46], [3.89, 3.08, 22.81], [2.26, 2.52, 22.99], [2.19, 0.77, 23.02], [2.14, 13.58, 23.45], [4.76, 5.66, 24.01], [4.78, 3.92, 24.02], [1.41, 3.19, 24.27], [1.68, 9.65, 6.59], [0.19, 9.3, 7.09], [4.3, 7.8, 7.02], [4.55, 6.6, 7.05], [2.27, 12.39, 7.08], [2.4, 10.76, 7.61], [4.08, 10.46, 7.88], [1.68, 10.71, 9.22], [0.0, 11.07, 9.34], [4.56, 12.73, 9.53], [2.2, 6.93, 9.82], [2.19, 8.1, 10.11], [2.42, 9.76, 10.45], [4.09, 10.16, 10.61], [1.68, 10.14, 11.96], [0.01, 9.78, 12.12], [4.56, 8.16, 12.5], [4.59, 6.97, 12.64], [2.14, 12.74, 12.78], [2.42, 11.12, 13.17], [4.1, 10.77, 13.32], [1.68, 10.77, 14.68], [0.01, 11.12, 14.84], [4.56, 12.74, 15.22], [2.18, 6.97, 15.36], [2.14, 8.16, 15.51], [2.42, 9.78, 15.89], [4.1, 10.14, 16.04], [1.68, 10.14, 17.41], [0.01, 9.78, 17.56], [4.56, 8.16, 17.95], [4.59, 6.97, 18.09], [2.14, 12.74, 18.23], [2.42, 11.12, 18.61], [4.1, 10.77, 18.77], [1.74, 10.73, 20.14], [0.06, 11.07, 20.28], [4.59, 12.66, 20.78], [2.19, 6.86, 20.76], [2.26, 8.06, 20.7], [2.54, 9.65, 21.24], [4.22, 9.97, 21.4], [1.87, 9.89, 22.81], [0.17, 9.63, 22.92], [4.8, 7.89, 23.07], [4.77, 6.75, 23.45], [2.02, 12.44, 23.9], [2.72, 10.86, 23.97], [4.35, 10.56, 24.13], [1.55, 3.53, 47.19], [4.63, 5.77, 47.19], [3.09, 2.33, 46.65], [0.67, 4.65, 46.12], [4.02, 3.62, 45.58], [2.16, 5.68, 45.58], [4.59, 5.68, 44.41], [1.59, 3.63, 44.41], [3.09, 4.65, 43.93], [0.67, 6.97, 43.13], [2.35, 5.84, 42.82], [3.83, 3.46, 42.82], [1.39, 3.46, 41.46], [4.79, 5.84, 41.46], [3.09, 2.33, 41.17], [0.67, 4.65, 40.33], [3.97, 3.63, 39.89], [2.21, 5.67, 39.89], [4.63, 5.67, 38.69], [1.56, 3.63, 38.68], [3.09, 4.65, 38.24], [0.67, 6.97, 37.4], [2.38, 5.84, 37.11], [3.81, 3.47, 37.12], [1.39, 3.46, 35.75], [4.79, 5.84, 35.75], [3.09, 2.33, 35.46], [0.67, 4.65, 34.62], [3.97, 3.63, 34.18], [2.21, 5.67, 34.18], [4.63, 5.67, 32.98], [1.56, 3.63, 32.97], [3.09, 4.65, 32.53], [0.67, 6.97, 31.69], [2.38, 5.84, 31.4], [3.81, 3.47, 31.4], [1.42, 3.46, 30.04], [4.78, 5.84, 30.03], [3.12, 2.3, 29.75], [0.68, 4.64, 28.94], [4.01, 3.62, 28.44], [2.21, 5.66, 28.46], [4.6, 5.67, 27.29], [1.63, 3.62, 27.31], [3.08, 4.67, 26.8], [0.63, 6.89, 26.02], [2.3, 5.84, 25.77], [4.03, 3.64, 25.55], [1.55, 8.18, 47.19], [4.63, 10.41, 47.19], [3.09, 6.97, 46.65], [0.67, 9.29, 46.12], [4.02, 8.27, 45.58], [2.16, 10.33, 45.58], [4.59, 10.32, 44.41], [1.59, 8.27, 44.41], [3.09, 9.3, 43.93], [0.67, 11.62, 43.13], [2.35, 10.49, 42.82], [3.83, 8.11, 42.82], [1.39, 8.11, 41.46], [4.79, 10.48, 41.46], [3.09, 6.97, 41.17], [0.67, 9.3, 40.33], [3.97, 8.27, 39.89], [2.21, 10.31, 39.89], [4.63, 10.32, 38.69], [1.56, 8.28, 38.68], [3.09, 9.3, 38.24], [0.67, 11.62, 37.4], [2.38, 10.48, 37.11], [3.81, 8.11, 37.12], [1.39, 8.11, 35.75], [4.79, 10.48, 35.75], [3.09, 6.97, 35.46], [0.67, 9.3, 34.62], [3.97, 8.27, 34.18], [2.21, 10.31, 34.18], [4.63, 10.32, 32.98], [1.56, 8.28, 32.97], [3.09, 9.3, 32.53], [0.67, 11.62, 31.69], [2.38, 10.48, 31.4], [3.81, 8.11, 31.4], [1.38, 8.11, 29.97], [4.75, 10.48, 30.01], [3.09, 6.99, 29.74], [0.65, 9.32, 28.87], [3.93, 8.29, 28.42], [2.17, 10.31, 28.4], [4.55, 10.33, 27.22], [1.54, 8.27, 27.18], [3.09, 9.26, 26.76], [0.55, 11.59, 25.77], [2.16, 10.38, 25.53], [3.87, 8.08, 25.75], [1.55, 12.82, 47.19], [4.63, 1.12, 47.19], [3.09, 11.62, 46.65], [0.67, 0.0, 46.12], [4.02, 12.91, 45.58], [2.16, 1.04, 45.58], [4.59, 1.03, 44.41], [1.59, 12.92, 44.41], [3.09, 0.01, 43.93], [0.67, 2.33, 43.13], [2.35, 1.2, 42.82], [3.83, 12.75, 42.82], [1.39, 12.76, 41.46], [4.79, 1.19, 41.46], [3.09, 11.62, 41.17], [0.67, 0.0, 40.33], [3.97, 12.92, 39.89], [2.21, 1.02, 39.89], [4.63, 1.03, 38.69], [1.56, 12.92, 38.68], [3.09, 0.0, 38.24], [0.67, 2.33, 37.4], [2.38, 1.19, 37.11], [3.81, 12.76, 37.12], [1.39, 12.76, 35.75], [4.79, 1.19, 35.75], [3.09, 11.62, 35.46], [0.67, 0.0, 34.62], [3.97, 12.92, 34.18], [2.21, 1.02, 34.18], [4.63, 1.03, 32.98], [1.56, 12.92, 32.97], [3.09, 0.0, 32.53], [0.67, 2.33, 31.69], [2.38, 1.19, 31.4], [3.81, 12.76, 31.4], [1.4, 12.72, 30.02], [4.8, 1.19, 30.06], [3.07, 11.64, 29.73], [0.69, 0.02, 28.91], [4.0, 12.91, 28.49], [2.24, 1.0, 28.52], [4.69, 1.04, 27.32], [1.6, 12.86, 27.23], [3.13, 13.88, 26.84], [0.84, 2.26, 26.07], [2.42, 1.17, 25.81], [4.01, 12.91, 25.68]], "largest_force_eV_per_A": 0.075}, "run_times": ["structure search with the learned potential PET-MAD and D3 (242 atoms): 736 s on 16 vCPUs (AMD EPYC).", "r²SCAN+rVV10 potentials and edges of a bulk crystal in our DFT code, 2 runs (12 to 14 atoms): 5 s each on 16 vCPUs (AMD EPYC).", "HSE06 band edges of a bulk crystal in our DFT code, 2 runs (12 to 14 atoms): 13 to 16 s each on 16 vCPUs (AMD EPYC).", "r²SCAN+rVV10 relaxation of a slab in our DFT code, 3 runs (98 to 242 atoms): 81 to 1,276 s each on 16 vCPUs (AMD EPYC, Intel Xeon).", "r²SCAN+rVV10 single point of a slab in our DFT code, 3 runs (98 to 242 atoms): 43 to 398 s each on 16 vCPUs (AMD EPYC, Intel Xeon)."]}